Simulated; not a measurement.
{"formula": "Y2NiRh2Si3", "space_group": "Amm2", "property": "orbital make-up of the electronic states", "method": {"name": "r²SCAN, with Löwdin's projections of the states", "program": "our DFT code", "known_error": "In our tests on 61 crystals, our DFT code and VASP agreed within 0.05 eV on a centre and 1 point on a share nine times in ten, but another choice of orbitals often changes a share by 10 to 60% of itself, and typically moves a centre by 0.1 eV, or by 0.3 for an early metal's d and 0.7 for a metal's p."}, "notes": ["Our DFT code projects the states on free atoms' orbitals, made orthogonal by Löwdin's method, and our own script averages over energy, so counts and shares are approximate.", "A shell's centre is the mean energy of the middle 80% of its filled states, over all its element's atoms, and its marks are the means around their 10% and 90% points. Its count includes its share of the bonds, so a formally empty shell has one too.", "Energies are from the Fermi level, and states are counted down to −12 eV, or −17 for Y 4d and Si 3p. A shell may have gaps between its marks, so its centre is a mean and needn't be a level. Weight in a distant band can pull a mark far out, and the centre too.", "Densities of states are of both spins, and are converged to about 5%, except beside narrow peaks and in dips. Those at the Fermi level are averaged over about 0.1 eV, so beside a steep edge they take in its tail.", "The rest of the states lies in shells that aren't named, such as most elements' outer s, or in no orbital, as between the atoms. Most metals' empty p shells aren't projected on, so their neighbours' counts and shares take in part of that weight.", "The d shell of Y is wide enough to take in part of the neighbours' states, so its weight in the filled states and at the Fermi level can be too high."], "values": {"filled_shells": {"Y 4d": {"electrons_per_atom": 2.1, "centre_eV": -2.63, "lower_mark_eV": -7.3, "upper_mark_eV": -0.3}, "Ni 3d": {"electrons_per_atom": 8.9, "centre_eV": -2.0, "lower_mark_eV": -3.2, "upper_mark_eV": -0.9}, "Rh 4d": {"electrons_per_atom": 8.4, "centre_eV": -3.31, "lower_mark_eV": -5.5, "upper_mark_eV": -1.5}, "Si 3p": {"electrons_per_atom": 2.9, "centre_eV": -3.45, "lower_mark_eV": -6.0, "upper_mark_eV": -0.8}}, "states_at_the_fermi_level_per_eV_per_atom": 0.4, "mean_states_per_eV_per_atom_in_ranges_from_the_fermi_level": {"−1.5 to 0 eV": 0.61, "−0.3 to 0 eV": 0.45, "0 to 0.3 eV": 0.38, "0 to 1.5 eV": 0.46}, "shares_at_the_fermi_level_percent": {"Y 4d": 37, "Si 3p": 22, "Rh 4d": 15, "Ni 3d": 12, "the rest": 14}, "states_at_the_fermi_level_per_eV_per_atom_of_its_element": {"Y 4d": 0.59, "Ni 3d": 0.4, "Rh 4d": 0.24, "Si 3p": 0.23}}, "structure": {"cell": {"a": 4.034, "b": 4.034, "c": 16.609}, "sites": [["Y", "2a", 0, 0, 0], ["Y", "2b", 0.5, 0, 0.2003], ["Ni", "2a", 0, 0, 0.6337], ["Rh", "2a", 0, 0, 0.3491], ["Rh", "2b", 0.5, 0, 0.8495], ["Si", "2a", 0, 0, 0.7699], ["Si", "2b", 0.5, 0, 0.4251], ["Si", "2b", 0.5, 0, 0.5701]], "relaxed_in": "r²SCAN", "starting_structure": "a guess, made by putting other elements into another crystal's structure, and relaxing or resizing it with learned potentials"}, "ground_state": {"method": "r²SCAN", "program": "our DFT code", "energy_above_hull_meV_per_atom": 0, "magnetic_order": "none"}, "notes_on_the_results": {"notes": ["Within 1.5 eV of the Fermi level the density of states, per eV and atom and averaged over about 0.1 eV, is highest (0.82) at −1.45 eV. Within 1.5 eV of the Fermi level it is lowest (0.37) at +1.25 eV."]}, "run_times": {"this_property": ["Our DFT code, r²SCAN single point with density of states (8 atoms, 9×9×9 k-mesh, 4,624-point k-mesh for the density of states): 52 s on 16 vCPUs (AMD EPYC)."]}}